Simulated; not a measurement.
{"material": "I4/mmm Ba₂PbO₄(001) on P2₁/c NdSe₂(100)", "family": "junctions of semiconductors and insulators", "design": {"substrate": "NdSe2", "film": "Ba2PbO4", "fit": 1}, "method": "One abrupt interface between two stoichiometric slabs in vacuum, at 0 K, with the film strained to the substrate. Indices are on the axes of each space group's standard setting. Each crystal was relaxed beforehand in r²SCAN+rVV10 in VASP. The learned potential PET-MAD ranked its faces and endings, and with D3 chose the arrangement, and but for magnetic metals and some other magnets set the film's thinning and inner displacements and each slab's far face, which DFT holds as they are. r²SCAN+rVV10 in our DFT code (PAW, 480 eV, dipole correction) relaxed up to 6 Å on each side of the interface, and the same atoms of each slab alone, for up to three pairs of endings. The values are those of the pair with the highest work of separation less the cost of its two cuts, which is the potential's less what the bare slabs gain in DFT. Band edges are those of the unstrained bulk crystals in HSE06, plus any spin–orbit shift from r²SCAN in VASP, lined up by the atoms' potentials in each slab's middle, and followed to the interface along any field there.", "check_against_measurements": {"summary": "The valence offsets were compared with published measurements on 103 pairs, whatever face was measured, and the conduction offsets on 40, many of them derived from measured gaps. They were 0.91 and 0.93 eV off (root mean square). Half of the valence offsets were within 0.38 eV, but 19 missed by over 1 eV, and the worst by 3.9 eV. Sorted afterwards, those with a face that is said to be made neutral by a partly filled plane, or with a warning of a field, did no better than predicting no change, and those with a gap of over 6 eV were about 1.2 eV off. The work and the dipole are unchecked. About a fifth of the library was added after this comparison: most of its magnets, ordered alloys and semimetals, every crystal of over 24 atoms, and those with Pr, Nd or a noble gas.", "properties": {"valence offset": {"bar": "missed, with a mean error in a change of 0.92 eV, against a bar of 0.35 and 1.76 for predicting no change", "least_change_taken_as_resolved": "0.95 eV"}, "conduction offset": {"bar": "missed, with a mean error in a change of 0.70 eV, against a bar of 0.35 and 1.42 for predicting no change", "least_change_taken_as_resolved": "0.95 eV"}}}, "known_limit": "Our DFT code often warns that a k-mesh, which is shifted off Γ, lacks the crystal's symmetry. For 107 bulk crystals with that warning, the HSE06 gaps were within 0.1 eV of VASP's. Its effect on the slabs is untested.", "warnings": ["The 4f electrons of Nd are held in the core, as for a trivalent atom, by pslibrary's PAW files with an added f projector that was set by agreement with VASP.", "In real NdSe₂, 4f levels can lie inside this gap, which may then be narrower, and neither code has them.", "Nothing tests how far the two crystals would react in time, or whether this interface could be grown. Other faces, endings or oxygen contents can give very different values."], "caution": "Some of these results are doubtful; see the notes after them.", "substrate": {"formula": "NdSe2", "space_group": "P2_1/c", "lattice_lengths_A": [8.487, 4.184, 8.402], "face": "(100)", "cells_in_the_ending": 1, "outer_planes_before_relaxing": "Se₂, Nd₂ at 0.8 Å", "on_the_relaxed_bare_face": "each element's outermost atom lies at a depth of 0.0 Å for Se and 0.9 Å for Nd", "hse06_gap_eV": 0.44, "r2scan_rvv10_gap_without_spin_orbit_coupling_eV": 0.17, "spin_orbit_coupling_included": true, "bare_ionisation_energy_eV": 5.45, "bare_electron_affinity_eV": 5.0}, "film": {"formula": "Ba2PbO4", "space_group": "I4/mmm", "lattice_lengths_A": [4.31, 4.31, 13.245], "face": "(001)", "cells_in_the_ending": 1, "outer_planes_before_relaxing": "BaO, PbO₂ at 2.2 Å", "on_the_relaxed_bare_face": "each element's outermost atom lies at a depth of 0.0 Å for O, 0.2 Å for Ba and 2.2 Å for Pb", "note": "The lattice lengths are the unstrained crystal's, and the bare levels the strained film's.", "hse06_gap_eV": 2.41, "r2scan_rvv10_gap_without_spin_orbit_coupling_eV": 1.74, "spin_orbit_coupling_included": true, "bare_ionisation_energy_eV": 4.77, "bare_electron_affinity_eV": 2.36}, "fit": "2 cells of Ba₂PbO₄(001) on 1 of NdSe₂(100), with [010] along [010], in 35.2 Å² and 78 atoms; the film is strained by −2.5% and −2.9% in the plane and +2.2% along its normal", "values": {"valence_offset_eV": -2.96, "conduction_offset_eV": -1.0, "work_of_separation_J_per_m2": 0.82, "shortest_distance_across_A": 2.2, "interface_dipole_eV": -3.64, "alignment": "a broken gap (type III), with the lower conduction edge in Ba₂PbO₄ and the higher valence edge in NdSe₂"}, "standard_errors": {"valence_offset_eV": 0.2, "conduction_offset_eV": 0.2, "interface_dipole_eV": 0.2}, "definitions": {"valence_offset_eV": "The film's valence edge less the substrate's.", "conduction_offset_eV": "The film's conduction edge less the substrate's.", "work_of_separation_J_per_m2": "The energy to part the interface into two relaxed slabs, with the film still strained.", "shortest_distance_across_A": "The shortest distance between an atom of the substrate and one of the film.", "interface_dipole_eV": "How far joining raises the film's levels against the substrate's, from where a common vacuum level puts them.", "standard_errors": "Rough allowances for tied endings, a field in a slab, charge in r²SCAN's bands or a semimetal's gap on the k-mesh. They aren't statistical, and leave out the method's own error."}, "search": ["the learned potential PET-MAD, with D3's dispersion, relaxed 32 placings, and has a work of separation of 0.96 J/m² for this one", "NdSe₂ ends, before relaxing and in one cell of its face, in Se₂, Nd₂ at 0.8 Å", "Ba₂PbO₄ ends, before relaxing and in one cell of its face, in BaO, PbO₂ at 2.2 Å", "the potential has no spin, and was given La in place of Nd"], "other_endings": [], "bonding": "shortest distance across 2.20 Å (O–Nd, the film's atom first); contacts within 1.17 times their covalent radii and 0.7 Å of both atoms' shortest: O–Nd 5.7 per nm² at 2.20 Å, Ba–Se 5.7 per nm² at 3.04 Å", "structure": {"cell_A": [[4.184, 0.0, 0.0], [0.0, 8.402, 0.0], [0.0, 0.0, 57.6]], "symbols": "Se Se Nd Nd Se Se Se Se Nd Nd Se Se Se Se Nd Nd Se Se Se Se Nd Nd Se Se Se Se Nd Nd Se Se Se Se Nd Nd Se Se O Ba Pb O O Ba O O Ba Pb O O Ba O O Ba Pb O O Ba O O Ba Pb O O Ba O O Ba Pb O O Ba O O Ba Pb O O Ba O", "substrate_atoms": 36, "positions_from_the_learned_potential_A": [[1.09, 7.31, 6.82], [1.0, 3.11, 6.82], [3.27, 5.23, 7.7], [3.01, 1.03, 7.7], [1.33, 5.15, 10.03], [0.76, 0.95, 10.03], [2.86, 3.17, 10.07], [3.42, 7.38, 10.07], [0.92, 3.1, 12.43], [1.17, 7.3, 12.43], [3.11, 1.01, 13.23], [3.17, 5.22, 13.23], [1.07, 7.32, 15.46], [1.02, 3.12, 15.46], [3.26, 5.23, 16.26], [3.02, 1.03, 16.26], [1.34, 5.16, 18.57], [0.76, 0.96, 18.57], [2.85, 3.19, 18.61], [3.43, 7.39, 18.61], [0.92, 3.11, 20.92], [1.17, 7.32, 20.92], [3.11, 1.03, 21.71], [3.17, 5.23, 21.71], [1.07, 7.33, 23.95], [1.02, 3.13, 23.95], [3.26, 5.25, 24.74], [3.02, 1.05, 24.74], [1.3, 5.17, 27.08], [0.8, 0.97, 27.08], [2.83, 3.23, 27.12], [3.45, 7.43, 27.12], [1.04, 3.22, 30.03], [1.06, 7.42, 30.02], [3.12, 1.13, 30.0], [3.16, 5.32, 30.01], [1.06, 3.23, 50.78], [3.15, 1.13, 50.61], [1.06, 7.43, 48.62], [3.15, 7.43, 48.63], [1.05, 1.13, 48.64], [3.15, 1.13, 46.63], [1.06, 7.44, 46.43], [3.16, 1.13, 44.06], [1.06, 7.43, 43.85], [3.16, 1.13, 41.86], [1.06, 1.13, 41.86], [3.15, 7.43, 41.86], [1.06, 3.23, 39.88], [3.16, 1.13, 39.67], [1.05, 3.23, 37.29], [3.16, 1.13, 37.13], [1.06, 3.23, 35.11], [3.15, 3.23, 34.91], [1.06, 1.13, 34.92], [3.15, 1.13, 33.05], [1.05, 7.43, 32.22], [1.06, 7.44, 50.78], [3.15, 5.33, 50.61], [1.06, 3.23, 48.62], [3.15, 3.22, 48.63], [1.05, 5.33, 48.64], [3.15, 5.33, 46.63], [1.06, 3.24, 46.43], [3.16, 5.33, 44.06], [1.06, 3.23, 43.85], [3.16, 5.33, 41.86], [1.06, 5.33, 41.86], [3.15, 3.23, 41.86], [1.06, 7.43, 39.88], [3.16, 5.33, 39.67], [1.05, 7.43, 37.29], [3.15, 5.33, 37.13], [1.06, 7.43, 35.12], [3.15, 7.43, 34.91], [1.06, 5.33, 34.93], [3.15, 5.33, 33.05], [1.05, 3.23, 32.23]], "relaxed_positions_A": [[1.09, 7.31, 6.82], [1.0, 3.11, 6.82], [3.27, 5.23, 7.7], [3.01, 1.03, 7.7], [1.33, 5.15, 10.03], [0.76, 0.95, 10.03], [2.86, 3.17, 10.07], [3.42, 7.38, 10.07], [0.92, 3.1, 12.43], [1.17, 7.3, 12.43], [3.11, 1.01, 13.23], [3.17, 5.22, 13.23], [1.07, 7.32, 15.46], [1.02, 3.12, 15.46], [3.26, 5.23, 16.26], [3.02, 1.03, 16.26], [1.34, 5.16, 18.57], [0.76, 0.96, 18.57], [2.85, 3.19, 18.61], [3.43, 7.39, 18.61], [0.92, 3.11, 20.92], [1.17, 7.32, 20.92], [3.11, 1.03, 21.71], [3.17, 5.23, 21.71], [1.07, 7.33, 23.95], [1.02, 3.13, 23.95], [3.26, 5.25, 24.74], [3.02, 1.05, 24.74], [1.27, 5.16, 27.05], [0.83, 0.96, 27.05], [2.81, 3.23, 27.11], [3.47, 7.43, 27.11], [1.05, 3.23, 30.11], [1.06, 7.43, 30.1], [3.13, 1.13, 30.05], [3.16, 5.33, 30.05], [1.05, 3.24, 50.81], [3.15, 1.13, 50.64], [1.05, 7.43, 48.65], [3.15, 7.43, 48.66], [1.04, 1.13, 48.67], [3.14, 1.13, 46.67], [1.05, 7.44, 46.46], [3.15, 1.13, 44.1], [1.06, 7.43, 43.88], [3.15, 1.13, 41.9], [1.06, 1.13, 41.9], [3.15, 7.43, 41.9], [1.06, 3.23, 39.91], [3.15, 1.13, 39.7], [1.05, 3.23, 37.35], [3.15, 1.13, 37.13], [1.06, 3.23, 35.14], [3.15, 3.23, 34.98], [1.06, 1.13, 34.99], [3.15, 1.13, 33.09], [1.04, 7.43, 32.31], [1.05, 7.44, 50.81], [3.15, 5.33, 50.64], [1.05, 3.23, 48.65], [3.15, 3.23, 48.66], [1.04, 5.33, 48.67], [3.14, 5.33, 46.67], [1.05, 3.24, 46.46], [3.15, 5.33, 44.1], [1.06, 3.23, 43.88], [3.15, 5.33, 41.9], [1.06, 5.33, 41.9], [3.15, 3.23, 41.9], [1.06, 7.43, 39.91], [3.15, 5.33, 39.7], [1.05, 7.43, 37.35], [3.15, 5.33, 37.13], [1.05, 7.43, 35.14], [3.15, 7.43, 34.98], [1.06, 5.33, 34.99], [3.15, 5.33, 33.09], [1.06, 3.24, 32.31]], "largest_force_eV_per_A": 0.018}, "notes_on_the_results": {"warnings": ["The slab of NdSe₂ carries a field, by which its levels are put 0.42 eV higher at the interface than in its middle. The values are less sure for that.", "The slab of Ba₂PbO₄ carries a field, by which its levels are put 0.14 eV lower at the interface than in its middle. The values are less sure for that.", "In r²SCAN's narrower gaps the two crystals' bands overlap, so charge that passes between them may make the offsets too small."]}, "run_times": ["structure search with the learned potential PET-MAD and D3 (78 atoms): 175 s on 16 vCPUs (AMD EPYC).", "r²SCAN+rVV10 potentials and edges of a bulk crystal in our DFT code, 2 runs (7 to 12 atoms): 9 to 17 s each on 16 vCPUs (AMD EPYC, Intel Xeon).", "HSE06 band edges of a bulk crystal in our DFT code (12 atoms): 132 s on 16 vCPUs (Intel Xeon).", "HSE06 band edges of a bulk crystal in our DFT code (7 atoms): 12 s on 16 vCPUs (Intel Xeon).", "r²SCAN+rVV10 relaxation of a slab in our DFT code, 3 runs (36 to 78 atoms): 46 to 231 s each on 16 vCPUs (AMD EPYC, Intel Xeon).", "r²SCAN+rVV10 single point of a slab in our DFT code, 3 runs (36 to 78 atoms): 24 to 147 s each on 16 vCPUs (AMD EPYC)."]}